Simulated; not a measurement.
{"title": "Diffusion of Ti through NbSi₂, as an interstitial", "series": ["Guests in NbSi₂, between the sites", "Ti in silicides, between the sites"], "method": "Plane-wave PAW DFT in our DFT code, in a neutral periodic cell of the ideal crystal, of fixed size, at 0 K, with no zero-point energy or spin–orbit coupling. The learned potential PET-OMat-S 1.0 proposed starting structures, and gives none of the values. r²SCAN relaxed them with quicker settings: a 2×2×2 k-mesh, a smearing of 0.2 eV, coarser grids, larger cores for a host's late metals, and plane waves that fade out around 390 eV. r²SCAN's energies are single points at those structures, on a 5×5×5 mesh (interpolated from a coarser one) with that cutoff at 390 eV and a search for lower electronic and magnetic states, and are extrapolated from a smearing of 0.1 eV to none. PBEsol, RPBE and optB86b-vdW gave single points on the coarse mesh, with spin only where r²SCAN has moments and with those structures stretched to each one's own lattice, and take r²SCAN's correction for the mesh.", "search": "The potential found 20 forms and tried 102 paths between them. r²SCAN then made 25 relaxations, screened the saddles that could matter by single points, and made 15 climbing-image elastic bands, from bent starts. No saddle's vibrations were calculated. The search lets the guest push out a host atom that stays near, but adds no other defect to the ideal crystal. This is diffusion through the perfect lattice, while in a real film grain boundaries are often much faster.", "definitions": "The migration barrier is the highest saddle of the lowest path found on which the guest can travel without end, over the defect's lowest form. The highest saddle over the guest's own element is the solution energy plus the barrier. The guest comes from hexagonal close-packed Ti. A relaxation volume is by how much the defect would swell the crystal at a fixed shape (which the bulk modulus also assumes), and directions are on the conventional cell's three axes.", "known_errors": "Interstitials' barriers in compounds haven't been checked against measurements. In tests, a final mesh 1.6 times as dense moved 9 barriers by 0.01 eV on average (0.4% of their size, and 0.03 eV at most), and 21 vacancies' formation energies by 0.03 eV on average (1.4% of their size, and 0.13 eV at most). Cells of twice the size moved 14 barriers by 0.09 eV on average (3.0% of their size, and 0.39 eV at most), and 12 vacancies' formation energies by 0.07 eV on average (2.3% of their size, and 0.29 eV at most). VASP in our DFT code's place moved 7 barriers by 0.01 eV on average (0.3% of their size, and 0.02 eV at most), and 4 vacancies' formation energies by 0.01 eV on average (0.3% of their size, and 0.02 eV at most). The search can miss a lower path or form. Of 53 routes that a test searched again, twice as hard and with other potentials, 4 ended with a saddle or a resting form over 0.1 eV lower, and 2 with one that much higher, by up to 23% of the barrier. ", "host": {"name": "NbSi₂", "structure": "CrSi₂ type", "space_group": "P6_222 (180)", "r²SCAN lattice constants, Å": [4.795, 4.795, 6.582], "r²SCAN bulk modulus, GPa": 185, "supercell": "162 sites, at least 13.16 Å from their images", "formation energy, eV per atom": {"r²SCAN": -0.54, "PBEsol": -0.66, "RPBE": -0.53, "optB86b-vdW": -0.53}, "r²SCAN mean Bader charges, e": {"Nb": 0.9, "Si": -0.45}, "r²SCAN chemical potentials, in eV from the pure elements'": {"Nb-rich": {"Nb": 0.0, "Si": -0.8}, "Si-rich": {"Nb": -1.61, "Si": 0.0}}}, "values": {"migration barrier, eV": {"r²SCAN": 0.56, "PBEsol": 0.49, "RPBE": 0.47, "optB86b-vdW": 0.5}, "solution energy, eV": {"r²SCAN": 3.75, "PBEsol": 3.87, "RPBE": 3.76, "optB86b-vdW": 3.68}, "highest saddle over the guest's own element, eV": {"r²SCAN": 4.31, "PBEsol": 4.36, "RPBE": 4.23, "optB86b-vdW": 4.18}, "directions": "That barrier is for travel along [0 0 1] or any equivalent.", "migration barrier in all three dimensions, eV": {"r²SCAN": 0.81, "PBEsol": 0.69, "RPBE": 0.65, "optB86b-vdW": 0.67}, "agreement": "r²SCAN, PBEsol, RPBE and optB86b-vdW put the migration barrier from 0.47 to 0.56 eV, a spread of 16% of r²SCAN's value."}, "rates": {"about": "Each is log₁₀ of a rate in s⁻¹, as ν exp(−E/kT) with that functional's energy. ν is 5.6 THz, the frequency in a sine-shaped well of the limiting hop's r²SCAN height, length and mass. That leaves out the entropy and the number of equivalent hops, which can add two or more decades, and an error of 0.1 eV is 0.75 decades at 400 °C.", "one interstitial's passages over the highest saddle": {"100 °C": {"r²SCAN": 5.2, "PBEsol": 6.2, "RPBE": 6.4, "optB86b-vdW": 6.0}, "400 °C": {"r²SCAN": 8.5, "PBEsol": 9.1, "RPBE": 9.2, "optB86b-vdW": 9.0}, "800 °C": {"r²SCAN": 10.1, "PBEsol": 10.5, "RPBE": 10.5, "optB86b-vdW": 10.4}}}, "the lowest form, in r²SCAN": {"form": "The guest lies off the sites, 1.29 Å from the nearest. Empty or shared sites: Si (1.3 Å from the guest), Si (1.3 Å from the guest). An atom of Si (2.3 Å from the guest) lies off the sites, 2.28 Å from an atom of Si. An atom of Si (2.3 Å from the guest) lies off the sites, 2.28 Å from an atom of Si.", "guest's nearest atoms' distances, Å": {"Si": [2.33, 2.33, 2.69, 2.7, 2.72, 2.72], "Nb": [2.55, 2.55]}, "guest's Bader charge, e": 0.96, "guest's Bader volume, Å³": 10.1, "guest's moment, μB": 0.0, "relaxation volume, Å³": 20.2, "atoms around the guest (x y z from it, Å)": "Si 1.44 -0.73 1.68; Si -1.35 0.88 -1.68; Nb -1.92 1.24 1.13; Nb 2.03 -1.04 -1.13; Si -1.77 -1.70 1.11; Si -0.59 -2.38 -1.12; Si 1.78 1.72 -1.11; Si 0.60 2.41 1.11; Nb 0.68 -3.08 1.09; Nb -3.01 -0.95 -1.10; Nb 3.05 1.12 1.10; Nb -0.56 3.20 -1.10; Nb -0.54 -0.94 3.29; Nb -0.54 -0.94 -3.29"}, "the highest saddle, in r²SCAN": {"on a hop in which": "the guest moves 1.33 Å", "guest's nearest atoms' distances, Å": {"Si": [2.33, 2.39, 2.56, 2.76, 2.8], "Nb": [2.5, 2.68, 2.95, 2.97]}, "guest's Bader charge, e": 1.04, "guest's Bader volume, Å³": 10.0, "guest's moment, μB": 0.0, "relaxation volume, Å³": 20.5, "atoms around the guest (x y z from it, Å)": "Si -1.68 0.79 -1.41; Si 0.95 -0.73 2.06; Nb 2.07 -1.35 -0.38; Si 2.00 1.53 -0.44; Nb -1.74 0.83 1.86; Si -0.54 -2.68 -0.42; Si 0.66 2.07 1.77; Nb -0.48 2.88 -0.45; Nb -0.50 -1.26 -2.64; Si -1.65 -1.97 1.78; Si 1.88 0.09 -2.56; Nb -2.91 -1.25 -0.44; Si -0.14 1.54 -2.83"}, "path": {"about": "Energies here are r²SCAN's with the quicker settings, over form A, which is the lowest with the final ones. These hops can be repeated without end, and each round advances the guest by 2.19 Å along [0 0 1] on average.", "forms": {"A": {"energy, eV": 0.0, "form": "The guest lies off the sites, 1.29 Å from the nearest. Empty or shared sites: Si (1.3 Å from the guest), Si (1.3 Å from the guest). An atom of Si (2.3 Å from the guest) lies off the sites, 2.28 Å from an atom of Si. An atom of Si (2.3 Å from the guest) lies off the sites, 2.28 Å from an atom of Si."}, "B": {"energy, eV": 0.35, "form": "The guest lies off the sites, 0.79 Å from the nearest. Empty or shared sites: Si (0.8 Å from the guest), Si (3.4 Å from the guest). An atom of Si (2.4 Å from the guest) lies off the sites, 2.23 Å from an atom of Si. An atom of Si (3.9 Å from the guest) lies off the sites, 2.23 Å from an atom of Si."}}, "hops": [{"from": "A", "to": "B", "in which": "the guest moves 1.33 Å", "top, eV": 0.56}, {"from": "B", "to": "B", "in which": "an atom of Si moves 2.94 Å, an atom of Si moves 1.1 Å and an atom of Si moves 1.1 Å", "top, eV": 0.49}, {"from": "B", "to": "A", "in which": "the guest moves 1.33 Å", "top, eV": 0.56}]}, "run_times": ["r²SCAN relaxation of the perfect supercell, in our DFT code (162 atoms): 75 s on 16 vCPUs (AMD EPYC).", "r²SCAN single points at the full cutoff, on the fine mesh with a search for lower electronic states, and on the coarse mesh, in our DFT code, 7 runs (162 to 163 atoms): 34 to 41 s each on one H100.", "single points in PBEsol, RPBE, optB86b-vdW, in our DFT code, 2 runs (162 to 163 atoms): 15 to 39 s each on one H100.", "relaxations of a reference crystal or molecule in each functional, in our DFT code, 8 runs (1 to 9 atoms): 5 to 38 s each on 8 vCPUs (AMD EPYC).", "a search for forms and paths with the learned potential PET-OMat-S 1.0, which only proposes structures (163 atoms): 1,137 s on 8 vCPUs (AMD EPYC).", "a stretch of the search for the lowest path, which is many r²SCAN relaxations and elastic bands, in our DFT code (163 atoms): 623 s on one H100."]}